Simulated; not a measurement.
{"property": "ideal shear strength", "host": "TaAl3", "host_structure": "D0₂₂", "load": "shear on (0 0 1) along [0 1 0]", "hydrostatic_pressure_GPa": 8, "series": ["The ideal strength of D0₂₂ TaAl3 in shear on (0 0 1) along [0 1 0], by pressure"], "definition": "The crystal's (0 0 1) planes, whose normal is z, are sheared evenly towards [0 1 0], which is x, with its atoms and the other five stresses relaxed. The pressure, which is negative in tension, is applied first and kept. Strains are from that state, and stresses are beyond it. The ideal strength is the first peak of the true stress against the engineering strain, along a path that keeps the cell's periodicity and the symmetry that the load leaves. It is an upper bound for a crystal with no defects, and real ones usually fail far below it.", "method": "r²SCAN, PBEsol and RPBE each relaxed the crystal and followed its own path, in VASP 6.6.1 (a patched build), in a cell of 4 atoms with 3,087 k-points and Methfessel–Paxton smearing of 0.2 eV. All values are from plane waves to 600 eV and the PAW datasets Ta_sv_GW and Al. Stresses were corrected for the basis's Pulay stress. An optimiser of ours relaxed whatever the load's symmetry leaves free, until what was left should change the stress by about 1% or 0.02 GPa, though a point, even the peak, can be some 6% high where the crystal is about to give way. The highest point was then nudged, within that symmetry, and relaxed again more tightly. A fall of under 2% or 0.12 GPa isn't counted as a peak. The peak is the highest calculated point, so its strain can be off by half a step, and its stress can be about 2% low. The runs had no spin, and at the highest stress a start from parallel moments found no lower state. r²SCAN's path was tested near its highest stress, and further back if it was unstable there. The test took the phonons by finite displacements (Phonopy), at the 8 wavevectors of a supercell of 32 atoms with 128 k-points, and long waves in every direction from the elastic constants under that stress. It misses instabilities at other wavevectors, and any that has healed by that strain. Wavevectors are in the conventional cell's reciprocal vectors. There is no spin–orbit coupling, zero-point motion or temperature.", "known_errors": "Values of this sort haven't been checked against measurements. In a sample of cases, a finer k-mesh with less smearing moved most peaks by under 1%, but several metals' by up to 7%. Where a curve pauses, the mesh can also decide whether that pause counts as the first peak, and so change the value severalfold. Single points in a second code, our DFT code, on the same structures gave most peak stresses within 2%, and all over 1 GPa within 6%. A metal's first slope is less certain than its peak. ", "peak_stress_GPa": {"r2SCAN": 23.8, "PBEsol": 21.8, "RPBE": 20.0}, "agreement": "The methods span 3.8 GPa, or 17% of their mean size.", "strain_at_the_peak_percent": {"r2SCAN": 28.0, "PBEsol": 28.0, "RPBE": 28.0}, "how_the_path_ends": {"r2SCAN, PBEsol and RPBE": "The stress passes through a smooth peak."}, "earlier_instability": "In r²SCAN the path becomes unstable at about 22.1% strain and 22.1 GPa, which is 93% of its highest stress, by a soft phonon at q = (0.5, 0.5, 0). Beyond that the crystal would leave this path. It may fail there, or turn into a less symmetric form that carries more, which wasn't followed.", "unstrained_crystal": {"space_group": "I4/mmm (139)", "conventional_cell_to_which_the_indices_refer": {"r2SCAN": {"a_ang": 3.77, "c_ang": 8.349}, "PBEsol": {"a_ang": 3.766, "c_ang": 8.352}, "RPBE": {"a_ang": 3.811, "c_ang": 8.444}}, "structure_r2SCAN": {"cell_ang": [[1.885, 1.885, 4.175], [-1.885, -1.885, 4.175], [1.885, -1.885, -4.175]], "atoms_ang": ["Ta 0.000 0.000 0.000", "Al 0.000 0.000 4.175", "Al 1.885 0.000 2.087", "Al 0.000 -1.885 2.087"]}}, "path_r2SCAN": {"columns": ["strain_percent", "stress_GPa", "enthalpy_meV_per_atom", "volume_change_percent", "strain_along_z_percent", "the_Ta–Al_bond_that_stretches_most_ang"], "rows": ["0.0 | 0.0 | 0.0 | 0.0 | 0.0 | 2.812", "1.4 | 1.93 | 1.2 | 0.0 | 0.0 | 2.834", "3.5 | 4.78 | 7.8 | 0.1 | 0.1 | 2.868", "7.0 | 9.32 | 30.6 | 0.4 | 0.4 | 2.93", "10.5 | 13.4 | 67.3 | 0.9 | 1.0 | 2.999", "14.0 | 17.0 | 116.1 | 1.6 | 1.7 | 3.075", "17.5 | 19.7 | 174.2 | 2.3 | 2.6 | 3.158", "21.0 | 21.7 | 238.5 | 3.2 | 3.6 | 3.244", "24.5 | 23.0 | 306.6 | 4.2 | 4.6 | 3.336", "28.0 | 23.8 | 376.8 | 5.2 | 5.7 | 3.43", "31.5 | 23.7 | 444.3 | 6.1 | 6.9 | 3.533"]}, "tests_of_stability_r2SCAN": {"columns": ["strain_percent", "lowest_phonon", "stiffness_of_the_softest_long_wave_GPa"], "rows": ["14.0 | 2.98 THz at q = (0.5, 0.5, 0) | 53.3", "21.0 | 1.12 THz at q = (0.5, 0.5, 0) | 22.8", "24.5 | 1.62i THz at q = (0.5, 0.5, 0) | 12.2"]}, "path_PBEsol_strain_percent_and_stress_GPa": "0.0 0.0; 1.4 1.82; 3.5 4.51; 7.0 8.78; 10.5 12.6; 14.0 15.9; 17.5 18.3; 21.0 20.1; 24.5 21.2; 28.0 21.8; 29.8 21.6; 30.6 21.5; 31.5 20.6", "path_RPBE_strain_percent_and_stress_GPa": "0.0 0.0; 1.4 1.68; 3.5 4.17; 7.0 8.11; 10.5 11.7; 14.0 14.6; 17.5 16.8; 21.0 18.5; 24.5 19.5; 28.0 20.0; 31.5 19.3", "at_the_highest_stress_r2SCAN": {"space_group": "C2/m (12)", "stresses_xx_yy_zz_yz_xz_xy_GPa_tension_positive": [0.05, -0.01, 0.02, 0.0, 23.8, 0.0], "bonds_in_the_cell_with_their_lengths_unstrained_and_here_ang": ["2 Ta–Al: 2.81 to 3.43", "2 Al–Al: 2.81 to 3.32", "4 Al–Al: 2.81 to 2.94", "2 Al–Al: 2.67 to 2.73", "4 Ta–Al: 2.81 to 2.87", "4 Ta–Al: 2.67 to 2.66", "2 Al–Al: 2.67 to 2.60", "2 Ta–Al: 2.81 to 2.61", "2 Al–Al: 2.81 to 2.60"], "structure": {"cell_ang": [[3.135, 1.798, 4.415], [-0.797, -1.798, 4.415], [0.797, -1.798, -4.415]], "atoms_ang": ["Ta 0.000 0.000 0.000", "Al 1.169 0.000 4.415", "Al 2.595 0.000 2.243", "Al 0.540 -1.798 2.171"]}}, "run_times": ["r²SCAN relaxation of the crystal, in VASP, 2 runs (4 atoms): 294 to 631 s each on 16 vCPUs (AMD EPYC, Intel Xeon).", "r²SCAN relaxations along the path, in VASP, 3 runs (4 atoms): 632 to 1,799 s each on 16 vCPUs (AMD EPYC, Intel Xeon).", "r²SCAN single point at the peak, and a trial of moments, in VASP (4 atoms): 704 s on 16 vCPUs (AMD EPYC).", "r²SCAN phonons and stiffness of the unstrained crystal, in VASP (32 atoms): 1,838 s on 32 vCPUs (Intel Xeon).", "r²SCAN phonons and stiffness of the strained crystal, in VASP, 3 runs (32 atoms): 4,443 to 6,088 s each on 32 vCPUs (AMD EPYC, Intel Xeon).", "PBEsol relaxation of the crystal, in VASP (4 atoms): 155 s on 16 vCPUs (AMD EPYC).", "PBEsol relaxations along the path, in VASP, 2 runs (4 atoms): 931 to 1,258 s each on 16 vCPUs (AMD EPYC).", "RPBE relaxation of the crystal, in VASP (4 atoms): 141 s on 16 vCPUs (AMD EPYC).", "RPBE relaxations along the path, in VASP (4 atoms): 1,349 s on 16 vCPUs (AMD EPYC)."]}